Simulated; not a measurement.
{"series": "Adsorption of the compounds M(NMe2)4 on bare MgO(100)", "what_changes": "the central atom M", "about": "These values are gathered from the members' own records, and the series may have further members that aren't given here. A pair of members is compared in the methods that have both. The methods disagree on it if two put it in opposite orders, each by more than any stated margin, and it's otherwise too close to tell if one is within that margin. Signs are counted likewise. A percentage is null where the mean size is within the margin. Agreement between methods doesn't show that they're right.", "quantities": [{"quantity": "adsorption energy, in eV", "methods_and_checks": ["Plane-wave PAW DFT, with one adsorbate in a periodic slab's cell. A learned potential proposed the poses, r²SCAN+rVV10 relaxed the best, and the other functionals took its lowest structure, which they relaxed again on metals and left as it was elsewhere, so another form may be lower in them. Each value is for the lowest structure found in which the adsorbate stays whole, counted from the clean slab and the free adsorbate, and is negative for binding. A member that reacted in every start, or in effect in its lowest structure, is missing. Reactions weren't searched for and no barrier was calculated, so a member with no remark on a lower product may be only metastable too. Members can also differ in their cell, as each one's coverage shows, and unlike surfaces in their slab's thickness and in how fully they're ended."], "members": [{"member": "Ti(NMe2)4", "note": "0.7 per nm²; Ti bonded to the surface's O at 2.19 Å; its class is unchecked against measurements", "r²SCAN+rVV10": -1.24, "rev-vdW-DF2": -0.81, "RPBE-D3": -1.55, "HSE06-D3": -1.65, "ωB97M-V": -1.27}, {"member": "Zr(NMe2)4", "note": "0.7 per nm²; Zr bonded to the surface's O at 2.27 Å; its class is unchecked against measurements", "r²SCAN+rVV10": -1.94, "rev-vdW-DF2": -1.46, "RPBE-D3": -2.12, "HSE06-D3": -2.4, "ωB97M-V": -2.06}, {"member": "Sn(NMe2)4", "note": "0.7 per nm²; N bonded to the surface's Mg at 2.25 Å; its class is unchecked against measurements", "r²SCAN+rVV10": -1.83, "rev-vdW-DF2": -1.41, "RPBE-D3": -2.12, "HSE06-D3": -2.19, "ωB97M-V": -1.84}, {"member": "Hf(NMe2)4", "note": "0.7 per nm²; Hf bonded to the surface's O at 2.23 Å; its class is unchecked against measurements", "r²SCAN+rVV10": -1.88, "rev-vdW-DF2": -1.4, "RPBE-D3": -2.06, "HSE06-D3": -2.34, "ωB97M-V": -2.02}], "agreement": {"margin": 0.05, "all methods": {"on_each_member's_sign": {"agree": 4, "disagree": 0}, "on_each_pair's_order": {"agree": 3, "disagree": 1, "too_close_to_tell": 2}}, "rev-vdW-DF2 against r²SCAN+rVV10": {"on_each_member's_sign": {"agree": 4, "disagree": 0}, "on_each_pair's_order": {"agree": 4, "disagree": 0, "too_close_to_tell": 2}, "mean_difference": 0.453, "mean_absolute_difference_as_percent_of_the_mean_size": 26.3, "mean_absolute_difference_in_changes_between_members_as_percent_of_their_mean_size": 10.7}, "RPBE-D3 against r²SCAN+rVV10": {"on_each_member's_sign": {"agree": 4, "disagree": 0}, "on_each_pair's_order": {"agree": 4, "disagree": 0, "too_close_to_tell": 2}, "mean_difference": -0.24, "mean_absolute_difference_as_percent_of_the_mean_size": 13.9, "mean_absolute_difference_in_changes_between_members_as_percent_of_their_mean_size": 23.3}, "HSE06-D3 against r²SCAN+rVV10": {"on_each_member's_sign": {"agree": 4, "disagree": 0}, "on_each_pair's_order": {"agree": 5, "disagree": 0, "too_close_to_tell": 1}, "mean_difference": -0.422, "mean_absolute_difference_as_percent_of_the_mean_size": 24.5, "mean_absolute_difference_in_changes_between_members_as_percent_of_their_mean_size": 16.3}, "ωB97M-V against r²SCAN+rVV10": {"on_each_member's_sign": {"agree": 4, "disagree": 0}, "on_each_pair's_order": {"agree": 4, "disagree": 0, "too_close_to_tell": 2}, "mean_difference": -0.075, "mean_absolute_difference_as_percent_of_the_mean_size": 4.4, "mean_absolute_difference_in_changes_between_members_as_percent_of_their_mean_size": 22.3}}}]}